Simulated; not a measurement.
{"formula": "Ag3TaSe3S", "space_group": "R3m", "property": "Raman spectrum", "method": {"name": "harmonic modes at Γ, from force constants by displacements in r²SCAN+rVV10, and Born charges and Raman tensors by perturbation theory in r²SCAN, with Placzek's formula for a powder's areas at 532 nm and 300 K, off resonance", "program": "The DFT code, with our own scripts for the modes, their symmetries and their areas", "known_error": "In our tests on 40 insulators, half of 110 measured Raman lines were met within 1.4%, and nine in ten within 7%; the line of largest area was the one that is measured strongest in 8 of 10 crystals (whose spectra we took from memory), and no efficiency was set against a measured one."}, "notes": ["Strongest means of largest area. Widths aren't calculated, and a narrow line may stand taller.", "Only a few kinds of bond are examined in naming a mode's motion, so it may also stretch others.", "Stability away from Γ wasn't calculated.", "The values leave out spin–orbit coupling.", "The remaining notes are on the crystal's structure and ground state.", "r²SCAN+rVV10 puts Cu's and Ag's filled d levels too high, so such a compound's gap is typically 0.6 to 1.1 eV too narrow, and can close."], "caution": "Some of these results are doubtful; see the notes after them.", "structure": {"cell": {"a": 8.52, "c": 10.894}, "sites": [["Ag", "9b", 0.1667, 0.8333, 0], ["Ta", "3a", 0, 0, 0.1669], ["Se", "9b", 0.1588, 0.8412, 0.2408], ["S", "3a", 0, 0, 0.9541]], "relaxed_in": "r²SCAN+rVV10", "starting_structure": "a guess, made by putting other elements into another crystal's structure, and relaxing or resizing it with learned potentials"}, "values": {"lines_allowed_by_symmetry": 12, "strongest_line_cm-1": 236, "strongest_line_percent_of_area": 25, "strongest_line_efficiency_1e-9_per_cm_per_sr": 640, "total_efficiency_1e-9_per_cm_per_sr": 2500, "lines": [{"frequency_cm-1": 35, "symmetry": "E", "area_percent_of_strongest": null, "kinetic_energy_and_motion": "Ag 80%, Se 16%"}, {"frequency_cm-1": 97, "symmetry": "A1", "area_percent_of_strongest": 30, "kinetic_energy_and_motion": "Ag 63%, Ta 32%"}, {"frequency_cm-1": 101, "symmetry": "E", "area_percent_of_strongest": 43, "kinetic_energy_and_motion": "Ag 82%, Ta 16%"}, {"frequency_cm-1": 103, "symmetry": "E", "area_percent_of_strongest": 19, "kinetic_energy_and_motion": "Ag 48%, Se 30%, Ta 21%"}, {"frequency_cm-1": 110, "symmetry": "A1", "area_percent_of_strongest": 2, "kinetic_energy_and_motion": "Ag 66%, Ta 15%"}, {"frequency_cm-1": 164, "symmetry": "E", "area_percent_of_strongest": 38, "kinetic_energy_and_motion": "Se 80%, Ag 19%"}, {"frequency_cm-1": 176, "symmetry": "E", "area_percent_of_strongest": 72, "kinetic_energy_and_motion": "Se 81%, Ag 18%"}, {"frequency_cm-1": 179, "symmetry": "A1", "area_percent_of_strongest": 4, "kinetic_energy_and_motion": "Se 68%, Ag 27%"}, {"frequency_cm-1": 236, "symmetry": "A1", "area_percent_of_strongest": 100, "kinetic_energy_and_motion": "Se 86%; stretches Ta–Se"}, {"frequency_cm-1": 248, "symmetry": "E", "area_percent_of_strongest": 11, "kinetic_energy_and_motion": "Se 53%, Ta 27%; stretches Ta–Se"}, {"frequency_cm-1": 262, "symmetry": "E", "area_percent_of_strongest": 49, "kinetic_energy_and_motion": "S 76%"}, {"frequency_cm-1": 381, "symmetry": "A1", "area_percent_of_strongest": 28, "kinetic_energy_and_motion": "S 86%; stretches Ta–S"}], "optical_modes_by_where_symmetry_allows_them": {"Raman and infrared": "5A1 + 7E", "neither Raman nor infrared": "2A2"}, "mean_electronic_permittivity": 5.05}, "ground_state": {"method": "r²SCAN+rVV10", "program": "dft", "energy_above_hull_meV_per_atom": 37, "magnetic_order": "none"}, "notes_on_the_results": {"notes": ["Its lines under 50 cm⁻¹ aren't counted among the strongest, in the shares or in the efficiencies. They lie close to the laser's own line, and their areas go nearly as the inverse square of an unsure frequency. As calculated, and in percent of the strongest line above 50 cm⁻¹, the area is 2 at 35 cm⁻¹.", "The line at 176 cm⁻¹ is 72% as strong as the strongest, so the calculation's error could make them change places.", "In the vibration at 236 cm⁻¹, with the largest move of an atom taken as 0.1 Å, the first-order changes of length include +0.02 Å for Ta–S (2.32 Å long), −0.11 Å for Ta–Se (2.48 Å long) and −0.03 Å for Ag–Se (2.61 to 2.63 Å long).", "With a least direct gap of only 2.35 eV in r²SCAN+rVV10, the Raman strengths are rough, and in our test a gap of 1.2 eV gave ZnO the wrong strongest line. They grow fast as a gap narrows, so any error in the gap shows in them, and a laser of 2.33 eV that is near the real gap, or above it, gives other strengths, by resonance.", "Polar modes are given at their transverse frequencies, with only the Raman area that is scattered within about 15 cm⁻¹ of those. Their longitudinal and oblique waves scatter at other frequencies, up to 388 cm⁻¹, and are left out of the lines, the total and the shares."]}, "run_times": {"this_property": ["r²SCAN+rVV10 finite-difference Γ-point phonons with their ground state (8 atoms, 80 k-points): 51 s on 16 vCPUs (AMD EPYC).", "r²SCAN DFPT permittivity and Born charges with their ground state (8 atoms, 80 k-points, further k-points of its own for the field's response): 20 s on 16 vCPUs (AMD EPYC).", "r²SCAN DFPT Raman tensors and χ⁽²⁾ with their ground state (8 atoms, 4×4×4 k-mesh, 6×6×6 k-mesh for the density and further k-points of its own for the field's response): 3.2 min on 16 vCPUs (Intel Xeon).", "Together these used 71 vCPU-minutes."]}}